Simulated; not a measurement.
{"formula": "Cs3PaF8", "space_group": "C2/c", "property": "orbital make-up of the electronic states", "method": {"name": "r²SCAN, with Löwdin's projections of the states", "program": "our DFT code", "known_error": "In our tests on 61 crystals, our DFT code and VASP agreed within 0.05 eV on a centre and 1 point on a share nine times in ten, but another choice of orbitals often changes a share by 10 to 60% of itself, and typically moves a centre by 0.1 eV, or by 0.3 for an early metal's d and 0.7 for a metal's p."}, "notes": ["Our DFT code projects the states on free atoms' orbitals, made orthogonal by Löwdin's method, and our own script averages over energy, so counts and shares are approximate.", "A shell's centre is the mean energy of the middle 80% of its filled states, over all its element's atoms, and its marks are the means around their 10% and 90% points. Its count includes its share of the bonds, so a formally empty shell has one too.", "What a shell has below the lowest energy that is counted, as in the 2s bands of N, O and F, is left out, so its count can be short.", "Energies are from the valence-band top, and states are counted down to −12 eV, or −17 for Cs 5p. A shell may have gaps between its marks, so its centre is a mean and needn't be a level. Weight in a distant band can pull a mark far out, and the centre too.", "In reality the 5f states of Pa are much changed by spin–orbit coupling and by correlation, which are left out, so their figures are only a rough guide.", "The shares of the highest filled and the lowest empty state are means over any states that are degenerate with them. Those within 0.3 eV can differ, since a flatter band nearby can outweigh that state.", "The rest of the states lies in shells that aren't named, such as most elements' outer s, or in no orbital, as between the atoms. Most metals' empty p shells aren't projected on, so their neighbours' counts and shares take in part of that weight.", "The empty d shell of Cs isn't projected on, so the other atoms' shares take in part of that weight.", "The d shell of Pa is wide enough to take in part of the neighbours' states, so its weight in the filled states can be too high.", "These states are calculated without spin–orbit coupling, which would split Cs 5p.", "The remaining notes are on the crystal's structure and ground state.", "Few compounds of Pa have been made, so a missing competing phase is likelier than usual.", "Where empty 5f levels set the gap, that in r²SCAN can be far narrower than a hybrid functional's, and we haven't tested it against measurement.", "With spin–orbit coupling a gap in r²SCAN is usually too narrow, so it needn't be nearer the real one than the gap without."], "values": {"filled_shells": {"Cs 5p": {"electrons_per_atom": 5.9, "centre_eV": -4.47, "lower_mark_eV": -4.9, "upper_mark_eV": -3.1}, "Pa 6d": {"electrons_per_atom": 1.3, "centre_eV": -2.3, "lower_mark_eV": -3.4, "upper_mark_eV": -1.9}, "Pa 5f": {"electrons_per_atom": 1.3, "centre_eV": -1.39, "lower_mark_eV": -1.9, "upper_mark_eV": -0.7}, "F 2p": {"electrons_per_atom": 5.5, "centre_eV": -1.12, "lower_mark_eV": -2.5, "upper_mark_eV": -0.2}}, "shares_within_0.3_eV_of_the_valence_band_top_percent": {"F 2p": 94, "the rest": 5}, "shares_within_0.3_eV_of_the_conduction_band_bottom_percent": {"Pa 5f": 90, "F 2p": 8, "the rest": 2}, "shares_of_the_highest_filled_state_percent": {"F 2p": 92, "the rest": 8}, "shares_of_the_lowest_empty_state_percent": {"Pa 5f": 91, "F 2p": 7, "the rest": 2}}, "structure": {"cell": {"a": 13.583, "b": 6.861, "c": 13.433, "beta": 120.71}, "sites": [["Cs", "4a", 0, 0, 0], ["Cs", "8f", 0.2237, 0.4871, 0.1078], ["Pa", "4e", 0, 0.4364, 0.25], ["F", "8f", 0.0093, 0.3803, 0.6199], ["F", "8f", 0.1062, 0.251, 0.4036], ["F", "8f", 0.1136, 0.2579, 0.2115], ["F", "8f", 0.1639, 0.4045, 0.8449]], "relaxed_in": "r²SCAN", "starting_structure": "a guess, made by putting other elements into another crystal's structure, and relaxing or resizing it with learned potentials"}, "ground_state": {"method": "r²SCAN", "program": "our DFT code", "energy_above_hull_meV_per_atom": 0, "magnetic_order": "none"}, "notes_on_the_results": {"notes": ["The highest energy at which Cs 5p holds most of the states is −4.15 eV, and the next band begins 1.55 eV above that."]}, "run_times": {"this_property": ["Our DFT code, r²SCAN single point with density of states (24 atoms, 5×5×5 k-mesh, 10×10×10 k-mesh for the density of states): 4.7 min on 16 vCPUs (Intel Xeon)."]}}